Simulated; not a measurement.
{"formula": "Li3AuO2", "space_group": "P4_2/mnm", "property": "effective masses", "method": {"name": "r²SCAN without spin–orbit coupling or phonons, as the bare bands' conductivity masses, averaged over each edge's carriers at 300 K", "program": "The DFT code and BoltzTraP2 26.3.1", "known_error": "We have no test on bands as narrow as its holes', whose masses depend strongly on the functional, and whose real carriers often hop as small polarons, while in our tests the electrons' masses of 12 semiconductors were 8% off HSE06's."}, "notes": ["A carrier's mass is the harmonic mean over directions.", "The distance to the next band is the least at one k-point, among the states within 0.1 eV of the edge.", "Spin–orbit coupling on its heavy atoms can change the masses markedly.", "The remaining notes are on the crystal's structure and ground state.", "In our tests on compounds of Rh, Ir, Pd, Pt or Au with oxygen or a halogen, the gap in r²SCAN was typically 30 to 50% narrower than HSE06's, which may itself be too wide.", "With spin–orbit coupling a gap in r²SCAN is usually too narrow, so it needn't be nearer the real one than the gap without."], "values": {"electron_mass_mₑ": 1.3, "electron_masses_by_direction_mₑ": {"in the ab plane": 2.3, "along c": 0.66}, "electron_density_of_states_mass_mₑ": 2.9, "effective_density_of_conduction_states_at_300_K_per_cm3": 1.3e+20, "conduction_bottom_at": "Z", "distance_to_the_next_conduction_band_eV": 0.0, "hole_mass_mₑ": 3.1, "hole_masses_by_direction_mₑ": {"in the ab plane": 3.1, "along c": 3.2}, "hole_density_of_states_mass_mₑ": 4.3, "effective_density_of_valence_states_at_300_K_per_cm3": 2.3e+20, "valence_top_at": "Z", "distance_to_the_next_valence_band_eV": 0.0}, "structure": {"cell": {"a": 8.7, "c": 3.782}, "sites": [["Li", "4f", 0.187, 0.187, 0], ["Li", "8i", 0.1401, 0.5115, 0], ["Au", "4g", 0.1447, 0.8553, 0], ["O", "8i", 0.0159, 0.3117, 0]], "relaxed_in": "r²SCAN", "starting_structure": "a guess, made by putting other elements into another crystal's structure, and relaxing or resizing it with learned potentials"}, "ground_state": {"method": "r²SCAN", "program": "dft", "energy_above_hull_meV_per_atom": 57, "magnetic_order": "none"}, "notes_on_the_results": {"notes": ["Two bands meet at the valence top, to within 5 meV."]}, "run_times": {"this_property": ["r²SCAN single point with band energies, 5 runs (24 atoms, 32 k-points): from 3 s (bands at 33 k-points) to 25 s (bands at 320 k-points) on 16 vCPUs, summing to 75 s.", "r²SCAN single point with band energies (24 atoms, 32 k-points, bands at 1 k-point): 11 s on 4 vCPUs (Intel Xeon).", "BoltzTraP2, band interpolation and Boltzmann transport (24 atoms, 10 bands, 400 irreducible k-points): 4 s on 4 vCPUs (AMD EPYC).", "Together these used 21 vCPU-minutes."]}}